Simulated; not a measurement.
{"property": "nucleation of a metal on a surface: a small cluster, flat against heaped", "metal": "Ru", "atoms": 5, "substrate": "α-cristobalite SiO₂(101) with 4.9 Cl per nm²", "series": ["Ru clusters on α-cristobalite SiO₂(101) with 4.9 Cl per nm², by the number of atoms", "Clusters of 5 atoms on α-cristobalite SiO₂(101) with 4.9 Cl per nm², by the metal", "Clusters of 5 Ru atoms, by the substrate"], "slab": "The slab was cut from the bulk crystal, with two sheets of tetrahedra. Its lowest layers are held at the bulk's places, and their cut bonds are capped with H. Its top was annealed with the learned potential PET-MAD-S 1.6, and r²SCAN+rVV10 then chose among several forms. Its cell has 104 atoms.", "method": "Plane-wave PAW DFT, with a dipole correction, a 2×2 k-mesh and 0.03 eV of Gaussian smearing, from which the energies are extrapolated to none. r²SCAN+rVV10 (cutoff 570 eV) chose the structures. PBEsol (510 eV) and rev-vdW-DF2 (510 eV) relaxed those again wherever they give a value, with no wider search. All are on r²SCAN+rVV10's lattice. In the DFT code each final energy had a search for lower electronic states with collinear spins, which doesn't try every magnetic order. There is no spin–orbit, zero-point or thermal term, and no vibrations were calculated. The free atom is in each method's lowest state, which needn't be the real atom's.", "search": "The learned potentials PET-MAD-S v1.6.0 and PET-OMat-S v1.0.0 (with D3) and a third one relaxed 502 random, grown and altered starts, and any that split or came within 4.3 Å of its periodic image was dropped. r²SCAN+rVV10 at 450 eV on a 1×1 k-mesh shifted off Γ began to relax 17 of their low structures, and went on with 6, of which 3 had the full settings. A potential also chose some of the relaxations' steps, but every structure here ends on DFT's own forces (at most 0.06 eV/Å, or 0.08 in the other relaxed methods).", "definitions": "A cluster is heaped if an atom sits on top of others, or stands over 1.2 Å above one and clearly further from the slab, so an upright one counts. Any other is called flat, and can be tilted, puckered or even three-dimensional. Either may be a saddle. One under which a bond of the slab has parted counts apart, as reacted. Reactions, alloying and defects weren't searched for. But for their difference, the energies are of the lower of flat and heaped, and a positive binding is a gain.", "known_errors": "This method missed our own marks against measurements. In r²SCAN+rVV10, dimers' binding on metals had a median error of 47% (0.09 eV; always guessing the measured median gives 34%), too strong in 6 of 14, with the right sign in 10 of 11 changes over 0.1 eV. Lone atoms' binding, nearly all on metals, had a median error of 26% (0.53 eV; always guessing the measured median gives 15%), too strong in 21 of 26, with the right sign in 48 of 62 changes over 0.1 eV. Whether the flat cluster of six is the lower gave the observed wetting in 50 of 59 pairs, and wrongly said 'wets' in 9 and 'does not wet' in 0, while guessing that metals alone are wetted gets 50. No nitride, silica or passivated face was among these. A search of twice the effort from another seed, on 25 random pairs of this sort, ended over 0.1 eV lower for 8 of 129 structures and as much higher for 1 (by at most 1.2 eV, or 11% of that one's binding against free atoms). It found 6 forms that the first hadn't, and missed 3. With a denser mesh (and a metal one layer thicker) or a wider sheet, the binding per atom of 12 clusters of four against free atoms moved by at most 0.09 eV (2%). Heaped less flat moved by at most 0.11 eV (10% of its mean size), but for one case whose new search missed the lowest heap, by 2.0 eV.", "doubts": ["Some of these results are doubtful; see the notes after them."], "energies_eV": {"binding per atom, against lone adatoms": {"r²SCAN+rVV10": 2.33, "PBEsol": 2.79, "rev-vdW-DF2": 2.76}, "binding of the last atom, against a lone adatom": {"r²SCAN+rVV10": 3.24, "PBEsol": 4.46, "rev-vdW-DF2": 4.37}, "energy per atom over the bulk metal": {"r²SCAN+rVV10": 3.43, "PBEsol": 3.44, "rev-vdW-DF2": 3.3}, "binding per atom, against free atoms": {"r²SCAN+rVV10": 3.24, "PBEsol": 4.32, "rev-vdW-DF2": 3.86}, "binding against two clusters, of 3 and 2 atoms": {"r²SCAN+rVV10": 4.96, "rev-vdW-DF2": 6.19}}, "agreement_on_the_sign": {"binding per atom, against lone adatoms": "all 3 methods agree"}, "changes_of_form": ["Of the heaped structures that r²SCAN+rVV10 followed, 3 reacted with the surface. So the one that is given may be barely stable, or a saddle."], "forms_not_found": {"flat": "Of the flat structures that r²SCAN+rVV10 followed, 2 became heaped."}, "reacted_over_the_lowest_intact_in_r²SCAN+rVV10_eV": -2.07, "structures_in_r²SCAN+rVV10": {"surface_cell_ang": [[12.86, 0.0], [-2.05, 12.69]], "heaped": {"shape": "three-dimensional", "raised_atoms": 2, "distances_between_neighbours_ang": [2.24, 2.25, 2.26, 2.26, 2.47, 2.47, 2.48, 2.48, 3.18, 3.19], "each_atom's_nearest_in_the_slab_ang": ["Cl 2.50", "Cl 4.21", "Cl 4.09", "Cl 2.46", "O 2.36, Cl 2.53"], "heights_over_the_clean_slab's_highest_atom_but_H_ang": [1.01, 2.6, 2.58, 1.02, 0.45], "largest_move_of_a_slab_atom_but_H_ang": 0.36, "bader_charge_e": 0.08, "atoms'_Hirshfeld_moments_muB": [0.2, -0.3, 0.3, -0.2, 0.0], "moment_of_the_cell_muB": 0.0, "highest_filled_and_lowest_empty_level_on_the_mesh_from_the_vacuum_eV": [-3.6, -2.91], "binding_within_the_cluster_lifted_off_and_frozen_eV": 14.4, "binding_of_that_frozen_cluster_to_the_slab_eV": 1.78, "distance_to_its_periodic_image_ang": 10.2, "atoms_from_its_middle_ang": ["Ru -0.25 1.53 -0.53", "Ru 0.55 -1.10 1.07", "Ru -1.23 0.26 1.05", "Ru 1.55 0.17 -0.51", "Ru -0.62 -0.85 -1.08"], "nearest_slab_atoms_ang": ["O -0.76 -1.00 -3.43", "Cl 3.51 0.19 -1.99", "Cl -0.53 3.51 -2.03", "Cl -2.31 -2.68 -1.58", "Si -2.09 -1.94 -3.46"]}, "reacted": {"shape": "three-dimensional", "distances_between_neighbours_ang": [2.25, 2.26, 2.28, 2.36, 2.45, 2.51, 2.53, 2.56, 3.22, 3.24], "each_atom's_nearest_in_the_slab_ang": ["Si 2.34", "Cl 3.70", "O 2.59, Si 2.80, Cl 2.94", "Cl 2.24", "O 2.36, Si 2.51, Cl 2.67"], "heights_over_the_clean_slab's_highest_atom_but_H_ang": [0.58, 2.17, 0.52, 2.15, 0.0], "slab_bonds_parted": {"Cl–Si": 1}, "largest_move_of_a_slab_atom_but_H_ang": 4.29, "bader_charge_e": 0.67, "atoms'_Hirshfeld_moments_muB": [-0.2, 1.4, 0.7, 0.3, -0.2], "moment_of_the_cell_muB": 2.0, "highest_filled_and_lowest_empty_level_on_the_mesh_from_the_vacuum_eV": [-4.54, -3.84], "distance_to_its_periodic_image_ang": 10.3, "atoms_from_its_middle_ang": ["Ru 0.92 -1.33 -0.50", "Ru -0.32 1.21 1.09", "Ru 1.19 1.02 -0.56", "Ru -0.71 -1.01 1.06", "Ru -1.08 0.10 -1.08"], "nearest_slab_atoms_ang": ["Cl -1.73 -2.38 2.52", "Si 0.65 -0.67 -2.73", "O -0.69 0.17 -3.41", "O 1.92 0.41 -2.97", "Cl -3.23 1.70 -1.15", "Cl -3.18 -1.76 -1.57", "Cl 2.01 3.74 -1.34"]}}, "lone_adatom": {"binding_against_the_free_atom_eV": {"r²SCAN+rVV10": 0.91, "PBEsol": 1.54, "rev-vdW-DF2": 1.1}, "in_r²SCAN+rVV10": {"each_atom's_nearest_in_the_slab_ang": ["Si 2.36, Cl 2.43, Cl 2.53, O 2.57"], "heights_over_the_clean_slab's_highest_atom_but_H_ang": [-0.04], "largest_move_of_a_slab_atom_but_H_ang": 0.96, "bader_charge_e": 0.1, "atoms'_Hirshfeld_moments_muB": [1.9], "moment_of_the_cell_muB": 2.0, "highest_filled_and_lowest_empty_level_on_the_mesh_from_the_vacuum_eV": [-4.47, -2.89]}}, "free_atom's_unpaired_electrons": {"r²SCAN+rVV10": 4.0, "PBEsol": 4.0, "rev-vdW-DF2": 4.0, "HSE06+D3(BJ)": 4.0}, "bulk_metal_cohesive_energy_eV": {"r²SCAN+rVV10": 6.67, "PBEsol": 7.77, "rev-vdW-DF2": 7.16}, "clean_slab_in_r²SCAN+rVV10": {"band_edges_from_the_vacuum_on_a_2x2_mesh_through_Gamma_eV": [-8.56, -1.8]}, "other_runs": "Those of the lone adatom, the clean slab and the other references are in this pair's record of two atoms, and each smaller cluster's in its own.", "notes_on_the_results": {"doubts": ["Under the lone adatom, a slab atom over 4.5 Å away moved by 0.5 Å, so its energy may include a change of the surface itself.", "Under the heaped cluster of 4, a slab atom over 4.5 Å away moved by 0.5 Å, so its energy may include a change of the surface itself.", "With 1, 2, 3, 4 and 5 Ru a reacted structure lies lower in r²SCAN+rVV10, so the intact ones that the energies use are only metastable.", "The program questioned the state or energy of the heaped cluster of 4 in HSE06+D3(BJ) (dispersion_reference_change)."]}, "run_times": ["relaxations with a learned potential, and not DFT, 4 runs (109 atoms): 1 to 20 s each on one shared H100.", "search for a cluster's structures on the learned potential PET-MAD-S v1.6.0 (109 atoms): 728 s on 8 vCPUs (Intel Xeon).", "search for a cluster's structures on the learned potential PET-OMat-S v1.0.0 (109 atoms): 902 s on 8 vCPUs (AMD EPYC).", "r²SCAN+rVV10 points of a first look at a cluster (first steps chosen on PET-MAD-S v1.6.0, corrected to them), in the DFT code, 6 runs (109 atoms): 478 to 1,177 s each on 8 vCPUs (AMD EPYC 9755, Intel Xeon).", "r²SCAN+rVV10 points of a first look at a cluster (first steps chosen on PET-OMat-S v1.0.0, corrected to them), in the DFT code, 3 runs (109 atoms): 674 to 1,028 s each on 8 vCPUs (Intel Xeon).", "r²SCAN+rVV10 points of a first look at a cluster, in the DFT code, 8 runs (109 atoms): 666 to 1,450 s each on 8 vCPUs (AMD EPYC 9755, Intel Xeon).", "r²SCAN+rVV10 points that relax a cluster (first steps chosen on PET-MAD-S v1.6.0, corrected to them), in the DFT code, 3 runs (109 atoms): 770 to 2,297 s each on 8 vCPUs (AMD EPYC 9755, Intel Xeon).", "r²SCAN+rVV10 points that relax a cluster, in the DFT code, 3 runs (109 atoms): 262 to 4,579 s each on 8 vCPUs (AMD EPYC, Intel Xeon).", "r²SCAN+rVV10 points that relax a cluster, with the search for lower states (first steps chosen on PET-MAD-S v1.6.0, corrected to them), in the DFT code, 2 runs (109 atoms): 895 to 4,496 s each on 16 vCPUs (AMD EPYC, Intel Xeon).", "r²SCAN+rVV10 points that relax a cluster, with the search for lower states, in the DFT code, 2 runs (109 atoms): 1,501 to 1,792 s each on 16 vCPUs (Intel Xeon, Intel Xeon 6975P-C).", "PBEsol points that relax a cluster, with the search for lower states, in the DFT code (109 atoms): 1,040 s on 16 vCPUs (Intel Xeon).", "rev-vdW-DF2 points that relax a cluster, with the search for lower states, in the DFT code (109 atoms): 407 s on 16 vCPUs (AMD EPYC).", "r²SCAN+rVV10 single points of a cluster lifted off its slab, with the search for lower states, in the DFT code (5 atoms): 1,177 s on 8 vCPUs (Intel Xeon)."]}